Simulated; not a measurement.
{"property": "segregation of a dopant, solute or vacancy to a planar fault", "host": "InP", "host_structure": "zinc-blende", "fault": "antiphase boundary on (1 1 0)", "guest": "N on a site of P, neutral", "series": ["Guests on sites of P at the antiphase boundary on (1 1 0) in zinc-blende InP"], "definition": "A segregation energy is that of the cell with the guest at a site, less that with it at the reference, 7.3 Å from the fault's middle. A negative one means that the fault binds the guest. The two elements change places across the boundary, so that as built like atoms bond, as many of each. As the clean fault relaxed, its two sides moved 0.7 Å sideways from the ideal structure's. The record is for this charge alone, which needn't be the stable one.", "method": "r²SCAN, with plane waves and PAW, in a fixed periodic cell of 192 sites, in which the faults lie 17 Å apart and the guest 11.8 Å from its images. The learned potential PET-MAD, which knows no charge, relaxed 16 starts, with the guest or its neighbours pushed off each site. r²SCAN relaxed every atom, from each ideal site, shaken and without symmetry. The plane waves faded out smoothly about a cutoff of 510 eV, with Gaussian smearing of 0.01 eV, and energies are taken to zero width. The k-mesh was 2×2×1, shifted off Γ. The DFT code's search for lower electronic states ran on each final structure, and included magnetic ones. HSE06 and PBEsol repeated the main sites as single points on r²SCAN's structures, at 480 and 480 eV. The structures were scaled by 0.995 for PBEsol, which brings the pure host to that functional's own volume. There is no spin–orbit coupling, and no vibration or temperature. Neighbours are listed out to 3.12 Å, or to 1.22 times the nearest one's distance if that is more.", "known_errors": "No segregation energy has been checked against a measurement. Wider or longer cells moved ten guests' energies by 0.003 eV (3%) on average, and at most by 0.019. A search with about three times the starts, and harder shakes, changed one of 32 cases drawn at random by over 0.01 eV: an interstitial H, by 0.08. None of those guests had a lone pair.", "doubts": ["Some of these results are doubtful; see the notes after them."], "segregation_energy_on_the_site_nearest_the_fault's_middle_eV": {"r2SCAN": 0.133, "HSE06": 0.084, "PBEsol": 0.068}, "agreement": "The methods agree on the sign. They span 0.065, or 68% of their mean size.", "lowest_site_near_the_fault": {"height_ang": -3.2, "segregation_energy_eV": {"r2SCAN": -0.173, "HSE06": -0.18, "PBEsol": -0.159}}, "sites": [{"height_ang": -1.0, "segregation_energy_eV": {"r2SCAN": 0.133, "HSE06": 0.084, "PBEsol": 0.068}, "r2SCAN": {"without_the_guest": {"neighbours_ang": "1 P at 2.219, 2 In at 2.594, 1 In at 2.616", "bader_charge_e": -0.66}, "neighbours_ang": "1 P at 1.786, 3 In at 2.322", "move_off_the_site_ang": 0.05, "bader_charge_e": -1.62, "gap_on_a_mesh_that_misses_the_band_edges_eV": 1.12}}, {"height_ang": -3.2, "segregation_energy_eV": {"r2SCAN": -0.173, "HSE06": -0.18, "PBEsol": -0.159}, "r2SCAN": {"without_the_guest": {"neighbours_ang": "1 In at 2.545, 3 In at 2.553", "bader_charge_e": -0.98}, "neighbours_ang": "1 In at 2.221, 3 In at 2.243", "move_off_the_site_ang": 0.01, "bader_charge_e": -1.46, "gap_on_a_mesh_that_misses_the_band_edges_eV": 1.25}}, {"height_ang": -5.18, "segregation_energy_eV": {"r2SCAN": 0.064}, "r2SCAN": {"without_the_guest": {"neighbours_ang": "2 In at 2.558, 1 In at 2.564, 1 In at 2.573", "bader_charge_e": -0.97}, "neighbours_ang": "3 In at 2.250, 1 In at 2.255", "move_off_the_site_ang": 0.04, "bader_charge_e": -1.45, "gap_on_a_mesh_that_misses_the_band_edges_eV": 1.15}}, {"height_ang": -7.35, "role": "the reference", "stands_at_eV": 0.0, "r2SCAN": {"without_the_guest": {"neighbours_ang": "1 In at 2.551, 3 In at 2.559", "bader_charge_e": -0.97}, "neighbours_ang": "1 In at 2.240, 1 In at 2.246, 2 In at 2.253", "move_off_the_site_ang": 0.02, "bader_charge_e": -1.45, "gap_on_a_mesh_that_misses_the_band_edges_eV": 1.19}}], "relaxation_volume_at_the_reference_from_the_cell's_pressure_r2SCAN_ang3": -24.5, "clean_fault_r2SCAN": {"energy_mJ_per_m2": 469, "expansion_along_the_normal_ang": 0.007, "volume_for_each_site_ang3": 25.77}, "perfect_crystal_r2SCAN": {"space_group": "F-43m (216)", "unstrained_cell_to_which_the_indices_refer": {"a_ang": 5.907, "b_ang": 5.907, "c_ang": 5.907, "alpha": 90.0, "beta": 90.0, "gamma": 90.0}, "bulk_modulus_at_fixed_shape_and_sites_GPa": 68, "unstrained_gap_eV": 1.03}, "structures_r2SCAN": {"about": "The atoms are those nearest the guest, in Å from it, with z along the fault's normal.", "cell_ang": [[0.0, 11.814, 0.0], [-12.53, 0.0, 0.0], [0.0, 0.0, 33.429]], "at_a_height_of_-1.0_ang": ["N 0.000 0.000 0.000", "P 0.000 0.799 1.597", "In 0.000 1.357 -1.884", "In -1.844 -1.412 -0.013", "In 1.844 -1.412 -0.013", "In -2.043 2.424 1.915", "In 2.043 2.424 1.915", "In 0.000 -0.607 3.880", "P 4.112 -0.050 -0.021", "P -4.112 -0.050 -0.021", "P -2.054 -2.830 -2.168", "P 2.053 -2.830 -2.168", "P 0.000 0.035 -4.125", "P -2.041 2.928 -2.169", "P 2.041 2.929 -2.169", "In -2.034 -3.368 1.968", "In 2.034 -3.368 1.968", "P 4.177 0.957 1.953", "P -4.177 0.957 1.953"], "at_the_reference": ["N 0.000 0.000 0.000", "In 0.000 1.302 1.822", "In 0.000 1.294 -1.836", "In 1.847 -1.289 0.050", "In -1.847 -1.289 0.050", "P 0.000 0.001 4.043", "P 2.044 2.880 -1.974", "P -2.044 2.880 -1.974", "P 2.044 -2.887 -1.979", "P -2.044 -2.887 -1.979", "P 0.000 0.002 -4.091", "P 2.044 -2.878 2.097", "P -2.044 -2.878 2.097", "P 2.040 2.885 2.105", "P -2.040 2.885 2.105", "P 4.118 -0.011 -0.016", "P -4.118 -0.011 -0.016"]}, "notes_on_the_results": {"doubts": ["The two farthest sites differ by 0.064 eV, or 37% of the largest energy near the fault, so the reference is that uncertain."]}, "run_times": ["r²SCAN relaxation of the perfect crystal, in the DFT code (2 atoms): 7 s on 8 vCPUs (AMD EPYC).", "a search of a boundary's structures on the learned potential PET-MAD (32 atoms): 33 s on 16 vCPUs (Intel Xeon).", "r²SCAN relaxation of a fault, with single points of it and of the perfect crystal, in the DFT code (32 atoms): 157 s on 16 vCPUs (AMD EPYC).", "a search of a guest's sites and forms on the learned potential PET-MAD (192 atoms): 78 s on 16 vCPUs (AMD EPYC).", "r²SCAN runs of the wide cell without a guest, in the DFT code, 2 runs (192 atoms): 21 to 101 s each on 16 vCPUs (AMD EPYC).", "r²SCAN relaxation and single point of a guest at one site, in the DFT code, 4 runs (192 atoms): 581 to 1,685 s each on 16 vCPUs (AMD EPYC, Intel Xeon).", "HSE06 single points on r²SCAN's structures, in the DFT code (192 atoms): 4,764 s on 32 vCPUs (AMD EPYC 9755).", "PBEsol search for the perfect crystal's volume, in the DFT code (2 atoms): 4 s on 8 vCPUs (AMD EPYC).", "PBEsol single points on r²SCAN's structures, in the DFT code, 3 runs (192 atoms): 303 to 345 s each on 16 vCPUs (AMD EPYC)."]}